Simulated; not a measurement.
{"formula": "Ba2Pt3AuSi4", "space_group": "P-4m2", "property": "orbital make-up of the electronic states", "method": {"name": "r²SCAN, with Löwdin's projections of the states", "program": "our DFT code", "known_error": "In our tests on 61 crystals, our DFT code and VASP agreed within 0.05 eV on a centre and 1 point on a share nine times in ten, but another choice of orbitals often changes a share by 10 to 60% of itself, and typically moves a centre by 0.1 eV, or by 0.3 for an early metal's d and 0.7 for a metal's p."}, "notes": ["Our DFT code projects the states on free atoms' orbitals, made orthogonal by Löwdin's method, and our own script averages over energy, so counts and shares are approximate.", "A shell's centre is the mean energy of the middle 80% of its filled states, over all its element's atoms, and its marks are the means around their 10% and 90% points. Its count includes its share of the bonds, so a formally empty shell has one too.", "Energies are from the Fermi level, and states are counted down to −12 eV, or −17 for Ba 5p and Si 3p. A shell may have gaps between its marks, so its centre is a mean and needn't be a level. Weight in a distant band can pull a mark far out, and the centre too.", "Densities of states are of both spins, and are converged to about 5%, except beside narrow peaks and in dips. Those at the Fermi level are averaged over about 0.1 eV, so beside a steep edge they take in its tail.", "The rest of the states lies in shells that aren't named, such as most elements' outer s, or in no orbital, as between the atoms. Most metals' empty p shells aren't projected on, so their neighbours' counts and shares take in part of that weight.", "The empty d shell of Ba is projected on for the shares, and not for the counts.", "The d shell of Ba is wide enough to take in part of the neighbours' states, so its weight at the Fermi level can be too high.", "These states are calculated without spin–orbit coupling, which would split Au 5d, Ba 5p and Pt 5d."], "values": {"filled_shells": {"Ba 5p": {"electrons_per_atom": 6.0, "centre_eV": -12.91, "lower_mark_eV": -13.2, "upper_mark_eV": -10.4}, "Pt 5d": {"electrons_per_atom": 9.0, "centre_eV": -3.74, "lower_mark_eV": -5.6, "upper_mark_eV": -1.8}, "Au 5d": {"electrons_per_atom": 9.6, "centre_eV": -5.38, "lower_mark_eV": -6.7, "upper_mark_eV": -3.5}, "Si 3p": {"electrons_per_atom": 3.0, "centre_eV": -3.38, "lower_mark_eV": -7.4, "upper_mark_eV": -0.4}}, "states_at_the_fermi_level_per_eV_per_atom": 0.47, "mean_states_per_eV_per_atom_in_ranges_from_the_fermi_level": {"−1.5 to 0 eV": 0.53, "−0.3 to 0 eV": 0.49, "0 to 0.3 eV": 0.45, "0 to 1.5 eV": 0.37}, "shares_at_the_fermi_level_percent": {"Si 3p": 46, "Ba 5d": 22, "Pt 5d": 17, "Au 5d": 3, "the rest": 11}, "states_at_the_fermi_level_per_eV_per_atom_of_its_element": {"Ba 5d": 0.52, "Pt 5d": 0.27, "Au 5d": 0.16, "Si 3p": 0.55}}, "structure": {"cell": {"a": 4.441, "c": 10.139}, "sites": [["Ba", "2g", 0, 0.5, 0.2554], ["Pt", "1a", 0, 0, 0], ["Pt", "2g", 0, 0.5, 0.6143], ["Au", "1b", 0.5, 0.5, 0], ["Si", "1c", 0.5, 0.5, 0.5], ["Si", "1d", 0, 0, 0.5], ["Si", "2g", 0, 0.5, 0.8733]], "relaxed_in": "r²SCAN", "starting_structure": "a guess, made by putting other elements into a known structure and scaling its cell"}, "ground_state": {"method": "r²SCAN", "program": "our DFT code", "energy_above_hull_meV_per_atom": 142, "magnetic_order": "none"}, "notes_on_the_results": {"notes": ["Within 1.5 eV of the Fermi level the density of states, per eV and atom and averaged over about 0.1 eV, is highest (0.62) at −0.40 eV. It stays above half of that from −1.93 to +1.33 eV, which reaches beyond those 1.5 eV. Within 1.5 eV of the Fermi level it is lowest (0.27) at the upper end of that range."]}, "run_times": {"this_property": ["Our DFT code, r²SCAN single point with density of states, 2 runs (10 atoms, 256 k-points, 1,575-point k-mesh for the density of states): 20 to 30 s each on 16 vCPUs (AMD EPYC).", "Of these, the runs added for the analysis of the shells (methods run: r²SCAN) used 5.3 vCPU-minutes.", "Of these, the runs added for the analysis of the Fermi level (methods run: r²SCAN) used 8.0 vCPU-minutes.", "A calculation may also rest on runs that weren't added for it."]}}